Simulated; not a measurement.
{"formula": "Rb2PbIn2O6", "space_group": "C2/m", "property": "Bader charges", "method": {"name": "r²SCAN, with Bader's analysis of the density", "program": "our DFT code", "known_error": "In our tests on over 100 crystals, our DFT code's and VASP's mean charges of an element differed by 0.01 e in the median, and by about 0.3 e at most, in perchlorates, where our DFT code's match a calculation with all the electrons."}, "notes": ["A Bader charge is not an oxidation state: in a salt it's usually smaller, and in an alloy it also counts how the atoms share the space.", "Our own script averages the atoms' charges, and gives any maximum of the density on a bond between two like atoms of a non-metal or metalloid to those atoms.", "The values leave out spin–orbit coupling.", "The remaining notes are on the crystal's structure and ground state.", "The gap of an oxide of Zn, Cd, In or tetravalent Sn in r²SCAN is often half the real one."], "values": {"mean_charges_e": {"Rb": 0.86, "Pb": 2.03, "In": 1.9, "O": -1.26}, "mean_basin_volumes_Å3": {"Rb": 24.3, "Pb": 14.4, "In": 12.3, "O": 15.6}}, "structure": {"cell": {"a": 5.737, "b": 9.922, "c": 6.868, "beta": 106.54}, "sites": [["Rb", "4g", 0, 0.1682, 0], ["Pb", "2c", 0, 0, 0.5], ["In", "4h", 0, 0.3345, 0.5], ["O", "4i", 0.2734, 0, 0.3314], ["O", "8j", 0.2226, 0.168, 0.6691]], "relaxed_in": "r²SCAN", "starting_structure": "a guess, made by putting other elements into another crystal's structure, and relaxing or resizing it with learned potentials"}, "ground_state": {"method": "r²SCAN", "program": "our DFT code", "energy_above_hull_meV_per_atom": 0, "magnetic_order": "none"}, "notes_on_the_results": {"notes": ["The basins leave out 3% of the cell, where the density is under 0.001 electrons per bohr³."]}, "run_times": {"this_property": ["Our DFT code, r²SCAN single point with Bader charges (11 atoms, 192 k-points): 35 s on 4 vCPUs (Intel Xeon)."]}}